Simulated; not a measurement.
{"title": "Br dissolved in Ta, between its sites and at its vacancies", "series": ["Br in elemental metals, at vacancies", "Br in elemental metals, between the sites", "Light impurities in Ta, at vacancies", "Light impurities in Ta, between the sites"], "method": "Plane-wave PAW DFT in VASP 6.6.1, in a neutral periodic cell of the ideal crystal, of fixed size, with no spin–orbit coupling. The supercells have no spin, though PBEsol tested the guest's main structures for a moment. The learned potentials PET-OMat-S 1.0 and PET-MAD-S 1.6 proposed structures and shaped the optimiser's steps, and give none of the values. r²SCAN relaxed them with quicker settings: a coarse 2×2×2 k-mesh, a smearing of 0.2 eV, a cutoff of 400 eV, and softer PAW datasets, some with fewer semicore shells. Those also gave the guest's force constants, by central differences with the host held still. Its final energies are single points at 500 eV, with the recommended or harder datasets, on a 4×4×4 mesh in the coarse mesh's density (Harris's energy), extrapolated from a smearing of 0.1 eV to none. For those each structure was given any symmetry that it had within 0.1 Å, and stretched to those datasets' lattice, which was relaxed at 800 eV. r²SCAN+rVV10, PBEsol and RPBE gave single points at those structures on the coarse mesh, stretched to each one's own lattice (for r²SCAN+rVV10 only to first order, by the pressure), and take r²SCAN's correction for the mesh and its force constants. Each relaxed its own gases and elements.", "search": "Each potential relaxed the guest from starts all over the crystal and within 2.8 Å of each vacancy, and shook the lowest forms. r²SCAN screened the unlike low ones by single points, and relaxed the likeliest. A lower form can be missed, and the guest meets no other defect or guest. Twenty random cases were searched again, harder and from another seed but with the same potentials. They gave no lower interstitial, and one trap that was 0.04 eV lower. ", "definitions": "A solution energy is that of putting one guest atom in the crystal, in the lowest form found, and is positive where that costs energy. It's static unless it has the zero-point energies, of the guest and the gas alone. At a vacancy the guest may take the empty site or lie beside it, and the removed atom joins the host. A binding energy is that gained when an interstitial guest meets a vacancy that is already there. A solubility is the guests per host atom in equilibrium with 1 bar of each named gas, for an ideal gas and guests that don't meet. Above about −2 it only says how far the guest's activity must fall for the solution to be dilute, and any compound that the guest forms with the host would cap it. Values at a temperature count the guest's own harmonic vibrations and its equivalent places, but not the host's vibrations, expansion, melting or changes of phase, which can be worth a decade or two. A relaxation volume is the defect's swelling of the crystal at a fixed shape: the rise in the cell's pressure times its volume, over the bulk modulus for an even scaling of the perfect crystal. A free crystal's can differ much where the crystal is anisotropic or its atoms shift under pressure, and a small one even in sign. The strain energy is roughly what the even swelling would release, and hasn't been taken off.", "known_errors": "We found no sound measurement for this sort of guest and host, so these values are unchecked. In tests, a still finer mesh moved solution and binding energies by up to 0.07 eV (6%) in eight cases, harder datasets at 600 eV by up to 0.04 eV (1%) in six, and a self-consistent density moved five solution energies by up to 0.03 eV (1%). Seventeen metals' vacancies were within 3% of a second program's. The fine mesh's own correction can be 0.6 eV (20 to 60%), so the other methods, which borrow it, aren't wholly independent. The cell's size wasn't tested. Relaxation volumes come from the coarse mesh, and were up to 12% off for five interstitials, and probably about 20% for copper's vacancy, though one doubtful test gave 50%.", "host": {"name": "Ta", "structure": "body-centred cubic", "space_group": "Im-3m (229)", "r²SCAN lattice constants, Å": [3.308, 3.308, 3.308], "r²SCAN bulk modulus, under a uniform stretch with no relaxation, GPa": 202, "supercell": "108 sites, about 14 Å or more from their images"}, "forms": {"as an interstitial": {"solution energy, eV": {"from Br₂ gas": {"static": {"r²SCAN": 3.74, "r²SCAN+rVV10": 3.58, "PBEsol": 3.84, "RPBE": 4.25}, "with zero-point energies": {"r²SCAN": 3.78, "r²SCAN+rVV10": 3.62, "PBEsol": 3.88, "RPBE": 4.29}}, "from HBr, leaving H₂": {"static": {"r²SCAN": 4.28, "r²SCAN+rVV10": 4.12, "PBEsol": 4.37, "RPBE": 4.73}, "with zero-point energies": {"r²SCAN": 4.3, "r²SCAN+rVV10": 4.14, "PBEsol": 4.39, "RPBE": 4.75}}}, "agreement": "r²SCAN, r²SCAN+rVV10, PBEsol and RPBE put the static solution energy from Br₂ gas from 3.58 to 4.25 eV, a spread of 18% of r²SCAN's value.", "log₁₀ of the solubility in this form": {"under Br₂": {"100 °C": {"r²SCAN": -55.7, "r²SCAN+rVV10": -53.6, "PBEsol": -57.0, "RPBE": -62.6}, "400 °C": {"r²SCAN": -33.0, "r²SCAN+rVV10": -31.8, "PBEsol": -33.7, "RPBE": -36.8}, "800 °C": {"r²SCAN": -22.4, "r²SCAN+rVV10": -21.6, "PBEsol": -22.8, "RPBE": -24.8}}, "under HBr and H₂": {"100 °C": {"r²SCAN": -63.4, "r²SCAN+rVV10": -61.2, "PBEsol": -64.6, "RPBE": -69.4}, "400 °C": {"r²SCAN": -37.4, "r²SCAN+rVV10": -36.2, "PBEsol": -38.1, "RPBE": -40.8}, "800 °C": {"r²SCAN": -25.3, "r²SCAN+rVV10": -24.6, "PBEsol": -25.7, "RPBE": -27.4}}}, "r²SCAN's lowest form": {"form": "The guest lies 1.65 Å from the nearest site, which is one of Ta.", "guest's nearest atoms' distances, Å": {"Ta": [2.34, 2.34, 2.5, 2.5, 2.5, 2.5]}, "guest's Bader charge, e": -1.16, "guest's Bader volume, Å³": 17.2, "quanta of the guest's vibrations, meV": [28, 28, 43], "relaxation volume, Å³": 25.9, "strain energy of the fixed cell, eV": 0.22, "atoms around the guest (x y z from it, Å)": "Ta -2.34 0.00 0.00; Ta 2.34 0.00 0.00; Ta 0.00 -1.77 -1.77; Ta 0.00 1.77 -1.77; Ta 0.00 -1.77 1.77; Ta 0.00 1.77 1.77; Ta 1.69 0.00 -3.32; Ta 1.69 -3.32 0.00"}}, "at a vacancy": {"lone vacancy's formation energy, eV": {"r²SCAN": 3.07, "r²SCAN+rVV10": 3.19, "PBEsol": 3.2, "RPBE": 2.88}, "solution energy, with the making of the vacancy, eV": {"from Br₂ gas": {"static": {"r²SCAN": 2.03, "r²SCAN+rVV10": 1.84, "PBEsol": 1.86, "RPBE": 2.39}, "with zero-point energies": {"r²SCAN": 2.04, "r²SCAN+rVV10": 1.85, "PBEsol": 1.86, "RPBE": 2.39}}, "from HBr, leaving H₂": {"static": {"r²SCAN": 2.57, "r²SCAN+rVV10": 2.38, "PBEsol": 2.39, "RPBE": 2.86}, "with zero-point energies": {"r²SCAN": 2.56, "r²SCAN+rVV10": 2.36, "PBEsol": 2.37, "RPBE": 2.85}}}, "binding energy, eV": {"static": {"r²SCAN": 4.78, "r²SCAN+rVV10": 4.93, "PBEsol": 5.18, "RPBE": 4.74}, "with zero-point energies": {"r²SCAN": 4.81, "r²SCAN+rVV10": 4.96, "PBEsol": 5.21, "RPBE": 4.77}}, "agreement": "r²SCAN, r²SCAN+rVV10, PBEsol and RPBE put the static binding energy from 4.74 to 5.18 eV, a spread of 9% of r²SCAN's value.", "log₁₀ of the vacancies per host atom that would trap half of the guests": {"100 °C": {"r²SCAN": -66.4, "r²SCAN+rVV10": -68.5, "PBEsol": -71.9, "RPBE": -65.9}, "400 °C": {"r²SCAN": -37.6, "r²SCAN+rVV10": -38.8, "PBEsol": -40.6, "RPBE": -37.3}, "800 °C": {"r²SCAN": -24.3, "r²SCAN+rVV10": -25.0, "PBEsol": -26.2, "RPBE": -24.1}}, "log₁₀ of the solubility in this form, with vacancies in equilibrium": {"under Br₂": {"100 °C": {"r²SCAN": -30.7, "r²SCAN+rVV10": -28.2, "PBEsol": -28.4, "RPBE": -35.6}, "400 °C": {"r²SCAN": -18.3, "r²SCAN+rVV10": -16.9, "PBEsol": -17.0, "RPBE": -21.0}, "800 °C": {"r²SCAN": -12.5, "r²SCAN+rVV10": -11.6, "PBEsol": -11.7, "RPBE": -14.2}}, "under HBr and H₂": {"100 °C": {"r²SCAN": -38.4, "r²SCAN+rVV10": -35.8, "PBEsol": -35.9, "RPBE": -42.4}, "400 °C": {"r²SCAN": -22.8, "r²SCAN+rVV10": -21.3, "PBEsol": -21.4, "RPBE": -25.0}, "800 °C": {"r²SCAN": -15.4, "r²SCAN+rVV10": -14.5, "PBEsol": -14.6, "RPBE": -16.8}}}, "in r²SCAN": {"form": "The guest is on a site of Ta, 0.39 Å from its centre.", "guest's nearest atoms' distances, Å": {"Ta": [2.65, 2.74, 2.85, 2.85, 2.97, 2.97, 3.1, 3.1, 3.13, 3.25, 3.27]}, "guest's Bader charge, e": -0.85, "guest's Bader volume, Å³": 19.9, "quanta of the guest's vibrations, meV": [7, 10, 15], "relaxation volume, Å³": 2.7, "strain energy of the fixed cell, eV": 0.0, "atoms around the guest (x y z from it, Å)": "Ta 1.62 -1.48 1.48; Ta -1.83 -1.44 1.44; Ta 1.54 1.95 1.40; Ta 1.54 -1.40 -1.95; Ta -1.78 1.94 1.37; Ta -1.78 -1.37 -1.94; Ta -0.12 0.25 3.09; Ta -0.12 -3.09 -0.25; Ta 1.51 1.94 -1.94; Ta 3.23 0.26 -0.26; Ta -1.77 1.94 -1.94"}}}, "run_times": ["a perfect crystal, relaxed in r²SCAN in VASP, 3 runs (1 atoms): 37 to 83 s each on 32 vCPUs (AMD EPYC, Intel Xeon).", "a perfect crystal, relaxed in PBEsol in VASP, 2 runs (1 atoms): 37 to 65 s each on 32 vCPUs (AMD EPYC, Intel Xeon).", "a perfect crystal, relaxed in RPBE in VASP, 2 runs (1 atoms): 53 to 56 s each on 32 vCPUs (AMD EPYC).", "a perfect crystal, relaxed in r²SCAN+rVV10 in VASP, 2 runs (1 atoms): 51 to 73 s each on 32 vCPUs (AMD EPYC).", "a reference gas, relaxed in r²SCAN in VASP, with its vibrations, 3 runs (2 atoms): 171 to 225 s each on 16 vCPUs (AMD EPYC).", "a reference gas, relaxed in PBEsol in VASP, with its vibrations, 3 runs (2 atoms): 78 to 195 s each on 16 vCPUs (AMD EPYC).", "a reference gas, relaxed in RPBE in VASP, with its vibrations, 3 runs (2 atoms): 80 to 177 s each on 16 vCPUs (AMD EPYC).", "a reference gas, relaxed in r²SCAN+rVV10 in VASP, with its vibrations, 3 runs (2 atoms): 389 to 766 s each on 16 vCPUs (AMD EPYC).", "single points in r²SCAN and r²SCAN+rVV10 in VASP, with Bader charges by critic2, and r²SCAN's levels on the fine mesh, 5 runs (107 to 109 atoms): 4,121 to 15,538 s each on 32 vCPUs (AMD EPYC).", "a PBEsol single point in VASP, on the coarse mesh, 5 runs (107 to 109 atoms): 1,259 to 1,707 s each on 16 vCPUs (AMD EPYC).", "a RPBE single point in VASP, on the coarse mesh, 5 runs (107 to 109 atoms): 1,239 to 1,801 s each on 16 vCPUs (AMD EPYC, Intel Xeon).", "a search for forms and paths with the learned potential PET-OMat-S 1.0, which only proposes structures (109 atoms): 270 s on 8 vCPUs (AMD EPYC).", "a search for forms and paths with the learned potential PET-MAD-S 1.6, which only proposes structures (109 atoms): 416 s on 8 vCPUs (AMD EPYC).", "the choice of the next runs, with any further paths from the learned potential PET-OMat-S 1.0, 4 runs: 2 s each on 4 vCPUs (AMD EPYC, Intel Xeon).", "a r²SCAN single point in VASP, to screen a proposed structure, 5 runs (107 to 109 atoms): 1,428 to 2,626 s each on 16 vCPUs (AMD EPYC, Intel Xeon).", "a r²SCAN relaxation in VASP, with the guest's force constants, 2 runs (108 to 109 atoms): 5,831 to 6,763 s each on 32 vCPUs (AMD EPYC).", "a r²SCAN search for a saddle in VASP, with the guest's force constants and a descent to its ends, 2 runs (109 atoms): 8,649 to 18,034 s each on 32 vCPUs (AMD EPYC, Intel Xeon).", "PBEsol single points in VASP, with and without spin, 3 runs (108 to 109 atoms): 3,021 to 5,002 s each on 16 vCPUs (AMD EPYC, Intel Xeon).", "a search for single sites' forms with the learned potential PET-MAD-S 1.6, which only proposes structures (107 atoms): 177 s on 4 vCPUs (AMD EPYC).", "a search for single sites' forms with the learned potential PET-OMat-S 1.0, which only proposes structures (107 atoms): 128 s on 4 vCPUs (AMD EPYC).", "a r²SCAN relaxation in VASP (107 atoms): 2,723 s on 32 vCPUs (AMD EPYC).", "a search for the guest's forms at a vacancy with the learned potential PET-OMat-S 1.0, which only proposes structures (108 atoms): 138 s on 8 vCPUs (AMD EPYC).", "a search for the guest's forms at a vacancy with the learned potential PET-MAD-S 1.6, which only proposes structures (108 atoms): 170 s on 8 vCPUs (AMD EPYC)."]}